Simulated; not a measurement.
{"property": "segregation of a dopant, solute or vacancy to a planar fault", "host": "Al3Sc", "host_structure": "L1₂", "fault": "coherent twin boundary on (1 1 1)", "guest": "Cu on a site of Sc", "series": ["Guests on sites of Sc at the coherent twin boundary on (1 1 1) in L1₂ Al3Sc"], "definition": "A segregation energy is that of the cell with the guest at a site, less that with it at the reference, 7.1 Å from the fault's middle. A negative one means that the fault binds the guest. The crystal is mirrored across the boundary.", "method": "r²SCAN in VASP 6.6.1, with plane waves and PAW, in a fixed periodic cell of 168 sites, in which the faults lie 16 Å apart and the guest 10.0 Å from its images. The learned potential PET-MAD, which knows no charge, relaxed 12 starts, with the guest or its neighbours pushed off each site. r²SCAN relaxed every atom, from each ideal site and from a form off it, with no shake to break a start's symmetry. It took the PAW files Sc_sv, Al and Cu, and our own optimiser moved the atoms. Any Bader charges are critic2's, on VASP's grid, and any moments are within the PAW spheres. The plane waves had a cutoff of 370 eV, with Gaussian smearing of 0.2 eV, and energies are taken to zero width. It was relaxed on 3×3×1 k-points, and its energy is on 7×7×2. Each final structure was run with and without spin, on the coarser mesh, and the lower state kept. PBEsol and RPBE repeated the main sites as single points on r²SCAN's structures, at 370 and 370 eV. The structures were scaled by 0.997 for PBEsol and 1.012 for RPBE, which brings the pure host to that functional's own volume. There is no spin–orbit coupling, and no vibration or temperature. Neighbours are listed out to 3.52 Å, or to 1.22 times the nearest one's distance if that is more. The clean fault's and the perfect crystal's values are from smaller cells, with their own meshes and cutoffs.", "known_errors": "These segregation energies haven't been checked against measurements. Wider or longer cells, or denser k-meshes, moved the energies of ten substitutional solutes in nonmagnetic elemental metals by 0.005 eV (5%) on average, and at most by 0.02. Larger cells weren't tried in compounds. A search with three times the starts and no symmetry changed one of 13 cases drawn at random, none of them an interstitial, by over 0.01 eV. That was Ni in TiN, by 0.06, which can leave its site in several directions. A metal's expansion is an estimate, corrected by the finer mesh's stress and a guessed stiffness, and can differ by 0.05 Å from its relaxed structure's. Any checks and tests that are quoted were made in another program, our DFT code, on like cells. On six nonmagnetic solutes in metals, the two programs' segregation energies differed on average by 0.005 eV (6%) in r²SCAN, and 0.006 (9%) in PBEsol and RPBE.", "doubts": ["Some of these results are doubtful; see the notes after them."], "segregation_energy_on_the_site_nearest_the_fault's_middle_eV": {"r2SCAN": -0.168, "PBEsol": -0.135, "RPBE": -0.117}, "agreement": "The methods agree on the sign. They span 0.051, or 36% of their mean size.", "lowest_site_near_the_fault": {"height_ang": -2.33, "segregation_energy_eV": {"r2SCAN": -0.187, "PBEsol": -0.213, "RPBE": -0.186}}, "sites": [{"height_ang": 0.0, "segregation_energy_eV": {"r2SCAN": -0.168, "PBEsol": -0.135, "RPBE": -0.117}, "r2SCAN": {"without_the_guest": {"neighbours_ang": "6 Al at 2.877, 6 Al at 2.891"}, "neighbours_ang": "2 Al at 2.459, 4 Al at 2.679, 2 Al at 2.846, 2 Al at 3.150, 2 Al at 3.333", "move_off_the_site_ang": 0.58, "bader_charge_e": -1.1, "segregation_on_the_coarser_mesh_eV": -0.138}}, {"height_ang": -2.33, "segregation_energy_eV": {"r2SCAN": -0.187, "PBEsol": -0.213, "RPBE": -0.186}, "r2SCAN": {"without_the_guest": {"neighbours_ang": "6 Al at 2.889, 3 Al at 2.898, 3 Al at 2.913"}, "neighbours_ang": "2 Al at 2.573, 2 Al at 2.691, 1 Al at 2.699, 2 Al at 2.830, 1 Al at 2.972, 2 Al at 2.983, 2 Al at 3.133", "move_off_the_site_ang": 0.38, "bader_charge_e": -0.8, "segregation_on_the_coarser_mesh_eV": -0.213}}, {"height_ang": -4.69, "segregation_energy_eV": {"r2SCAN": 0.039}, "r2SCAN": {"without_the_guest": {"neighbours_ang": "3 Al at 2.878, 6 Al at 2.889, 3 Al at 2.896"}, "neighbours_ang": "2 Al at 2.526, 2 Al at 2.620, 1 Al at 2.728, 2 Al at 2.845, 1 Al at 2.945, 2 Al at 3.099, 2 Al at 3.202", "move_off_the_site_ang": 0.48, "bader_charge_e": -0.9, "segregation_on_the_coarser_mesh_eV": 0.048}}, {"height_ang": -7.06, "role": "the reference", "stands_at_eV": 0.0, "r2SCAN": {"without_the_guest": {"neighbours_ang": "9 Al at 2.888, 3 Al at 2.892"}, "neighbours_ang": "1 Al at 2.598, 1 Al at 2.611, 1 Al at 2.641, 1 Al at 2.652, 1 Al at 2.770, 1 Al at 2.818, 1 Al at 2.846, 1 Al at 2.884, 1 Al at 3.016, 1 Al at 3.035, 1 Al at 3.082, 1 Al at 3.096", "move_off_the_site_ang": 0.34, "bader_charge_e": -0.7}}], "change_in_the_fault's_energy_for_each_percent_of_those_sites_mJ_per_m2": {"about": "It's an estimate for dilute guests spread at random, with no segregation. One part sums the energies on the 3 atomic planes of Sc nearest the fault, and is uncertain by about 0.6, from the reference alone. The other is from the fault's own stress, as each per cent changes the lattice by −0.027%, taken as alike along all axes.", "r2SCAN": -2.5, "its_parts": {"from_the_sites": -3.0, "from_the_lattice": 0.5}}, "relaxation_volume_at_the_reference_from_the_cell's_pressure_r2SCAN_ang3": -5.5, "clean_fault_r2SCAN": {"energy_mJ_per_m2": 70.6, "expansion_along_the_normal_ang": -0.05, "volume_for_each_site_ang3": 17.01}, "perfect_crystal_r2SCAN": {"space_group": "Pm-3m (221)", "unstrained_cell_to_which_the_indices_refer": {"a_ang": 4.086, "b_ang": 4.086, "c_ang": 4.086, "alpha": 90.0, "beta": 90.0, "gamma": 90.0}, "bulk_modulus_at_fixed_shape_and_sites_GPa": 94}, "structures_r2SCAN": {"about": "The atoms are those nearest the guest, in Å from it, with z along the fault's normal.", "cell_ang": [[8.668, -5.004, 0.0], [0.0, 10.009, 0.0], [0.0, 0.0, 32.944]], "at_a_height_of_0.0_ang": ["Cu 0.000 0.000 0.000", "Al -2.432 -0.365 0.000", "Al -0.900 2.289 0.000", "Al -0.900 -1.111 -2.266", "Al 0.512 1.335 -2.266", "Al 0.512 1.335 2.266", "Al -0.900 -1.111 2.266", "Al 1.862 2.152 0.000", "Al -0.933 -2.689 0.000", "Al 1.911 -1.103 -2.248", "Al 1.911 -1.103 2.248", "Al 3.316 -0.343 0.000", "Al 1.955 -2.700 0.000", "Sc -2.418 1.396 -2.323", "Sc -2.418 1.396 2.323", "Sc 3.434 1.396 -2.334", "Sc 3.434 1.396 2.334", "Sc 0.508 -3.672 -2.334", "Sc 0.508 -3.672 2.334", "Al -3.949 2.280 0.000", "Al -0.949 3.868 -2.333", "Al -0.949 3.868 2.333", "Al -3.824 -1.112 -2.333", "Al -3.824 -1.112 2.333", "Al -3.722 -2.735 0.000", "Al 0.508 4.591 0.000", "Al -0.940 0.543 -4.658", "Al -0.940 0.543 4.658", "Al -2.362 -3.613 -2.323", "Al -2.362 -3.613 2.323"], "at_the_reference": ["Cu 0.000 0.000 0.000", "Al -1.421 -2.169 0.148", "Al 1.451 -2.165 0.149", "Al -1.413 -0.506 -2.173", "Al 1.439 -0.505 -2.170", "Al 0.019 -1.313 2.438", "Al -2.796 0.314 0.145", "Al 2.825 0.313 0.146", "Al 0.014 1.935 -2.138", "Al -1.383 1.129 2.431", "Al 1.422 1.129 2.433", "Al -1.385 2.750 0.148", "Al 1.417 2.748 0.149", "Sc 0.014 -3.061 -2.215", "Sc -2.905 -1.374 2.515", "Sc 2.943 -1.374 2.516", "Sc -2.909 2.001 -2.218", "Sc 2.937 2.001 -2.218", "Sc 0.019 3.689 2.518", "Al 0.016 -4.697 0.147", "Al -2.861 -3.023 -2.210", "Al 2.889 -3.022 -2.210", "Al 0.012 -1.364 -4.552", "Al -1.435 -3.844 2.496", "Al 1.472 -3.843 2.496", "Al -4.318 -2.188 0.143", "Al -4.306 -0.512 -2.207", "Al 4.334 -0.512 -2.206", "Al -1.436 1.149 -4.549", "Al 1.461 1.148 -4.549"]}, "notes_on_the_results": {"doubts": ["The two farthest sites differ by 0.039 eV, or 21% of the largest energy near the fault, so the reference is that uncertain."]}, "run_times": ["r²SCAN relaxation of the perfect crystal, in VASP (4 atoms): 449 s on 16 vCPUs (AMD EPYC).", "a search of a boundary's structures on the learned potential PET-MAD (56 atoms): 53 s on 16 vCPUs (AMD EPYC).", "r²SCAN relaxation of a fault, with single points of it and of the perfect crystal, in VASP (56 atoms): 11,438 s on 32 vCPUs (AMD EPYC).", "a search of a guest's sites and forms on the learned potential PET-MAD (168 atoms): 100 s on 16 vCPUs (Intel Xeon).", "r²SCAN runs of the wide cell without a guest, in VASP, 2 runs (168 atoms): 3,142 to 6,261 s each on 32 vCPUs (AMD EPYC).", "r²SCAN relaxation and single point of a guest at one site, in VASP, 8 runs (168 atoms): 8,063 to 43,540 s each on 32 vCPUs (AMD EPYC).", "PBEsol search for the perfect crystal's volume, in VASP (4 atoms): 79 s on 16 vCPUs (AMD EPYC).", "PBEsol single points on r²SCAN's structures, in VASP, 3 runs (168 atoms): 6,048 to 31,409 s each on 32 vCPUs (AMD EPYC, Intel Xeon).", "RPBE search for the perfect crystal's volume, in VASP (4 atoms): 104 s on 16 vCPUs (AMD EPYC).", "RPBE single points on r²SCAN's structures, in VASP, 3 runs (168 atoms): 4,297 to 21,892 s each on 32 vCPUs (AMD EPYC, Intel Xeon)."]}